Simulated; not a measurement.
{"reaction": "GeH3OH + H2O → GeH2(OH)2 + H2", "what": "Protolysis in the gas: the OH of H2O takes the place of H on Ge, and that leaves with its H.", "about": "One reaction of two uncharged molecules in the gas. The first is a precursor for atomic layer or chemical vapour deposition, a fragment of one or the product of its earlier exchanges, and the other a co-reactant, etchant, by-product or radical that it may meet. Such reactions run where doses overlap, and are only analogues of those on a surface. The reaction was listed by rule, so the same pair may react faster in another way, and its molecules may never have been made. Each is taken as a monomer, though some, such as BH3 and many of Al's, dimerise. Formulas show which atoms are joined, and no multiple bonds.", "method": {"program": "PySCF 2.15.1, in Gaussian basis sets with density fitting. Elements beyond Kr have scalar-relativistic core potentials, and lighter ones no relativity.", "search": "The learned potential OrbMol-v2 searched each molecule's shapes, conformers and spins. It sought the path from random guesses with the bonds half made, and by drawing the free molecules together, and followed each saddle down on both sides. Isomers of one complex are taken to interconvert freely.", "structures": "The lowest few forms of each molecule and the lowest path's saddles were relaxed in ωB97X-D3(BJ), in def2-TZVP with def2-SVP on C and H. So were that path's intermediates, and the reactants' complex and the deepest one where the potential binds them by over 34 kJ/mol, in one whole spin. That functional also gave the harmonic vibrations (by finite differences), the dipoles, the Mayer bond orders and the Hirshfeld charges, whose free atoms are spherical, spin-restricted Hartree–Fock ones.", "energies": "Single points on those structures in def2-TZVPD, with no counterpoise correction. ωB97M-V is the main method, and each molecule has the spin that is lowest in it. Open shells are unrestricted, and so is a singlet saddle, pair's complex or molecule with a partly filled d shell, where ωB97X-D3(BJ) finds that lower. Those states were tested for stability only in that functional, from which the others start. The d⁰ molecules of Cr, Ru and Os were tested too, unless a doubt says otherwise, but are taken as open shells only where all four functionals prefer that by 8 kJ/mol or more, since exact exchange favours it. Other singlet molecules are restricted and untested. r²SCAN has no exact exchange, and usually puts barriers too low. Spin–orbit coupling is left out, but for the levels of free O, OH and halogen atoms, which are from separate first-order PBE0 runs in our DFT code.", "CCSD(T)": "On restricted Hartree–Fock orbitals with a frozen core, in def2-TZVPP, plus MP2's change on going to def2-QZVPP. It isn't extrapolated to a complete basis. Transition metals' outer s and p shells, and the d shells of Ga to Br and In to I, are correlated in these valence bases with no counterpoise correction, which overbinds their saddles and complexes (by up to 26 kJ/mol, or 39%, in a few tests in MP2).", "thermal_terms": "Ideal gases at 1 bar, of rigid rotors with unscaled harmonic vibrations, each in one conformer. The entropy of modes under about 100 cm⁻¹ is damped by Grimme's formula. All the methods share these terms.", "rates": "Transition-state theory from the free reactants over each saddle, with Eckart's tunnelling. That is in series with their meeting, as hard spheres 5 Å across, and with the products' parting, by detailed balance with such a meeting (or for a single product, with its falling apart at kT/h). They're forward rates, in the limit of high pressure, with any complex in a steady state. An error of 10 kJ/mol changes one eightfold at 300 °C. The shared entropies' error can be tenfold too, and isn't in the spread."}, "known_errors": ["Against measurements on small molecules, ωB97M-V missed three of our five marks. Its reaction enthalpies are off by 7 kJ/mol on average (8%) in 27 cases with no transition metal, which passed, and by 20 (24%) in 14 with one, which missed. Its 16 rates of abstraction are off threefold on average, which passed. Its 12 other rates are off twentyfold, and their changes between like cases by 106%, which missed. The worst are its only two of transition metals: Ti(NMe2)4 with NH3 is ten million times too slow, for no known reason, and Fe(CO)4 with H2, which changes spin, 20,000 times too fast. Its 20 activation energies are off by 7 kJ/mol (42%), which missed. In that order CCSD(T), which lacks that Ti case, is off by 6%, 16%, elevenfold, eightfold and 21%. Four more cases have no calculated rate. Nearly all the rates are of silanes and germanes, and none is of Mo, W, Ru, Rh or Ir, nor of an exchange between centres, a silylation, an addition to an oxo or a transfer of O.", "In 47 random cases with a rate, most of them small, a separate search from other random starts gave one over ten times higher in 1 (2%), by 300,000 times, and over ten times lower in 2.", "DFT refines only the potential's lowest saddle for a stage, unless that fails. "], "molecules": {"GeH3OH": {"spin": "singlet", "reacting_bonds": ["Ge–H 1.54 Å, order 0.94"], "charges_e": ["Ge +0.38"], "dipole_D": 1.53, "symmetry_number": 1}, "H2O": {"spin": "singlet", "reacting_bonds": ["H–O 0.96 Å, order 1.00"], "dipole_D": 2.05, "symmetry_number": 2}, "GeH2(OH)2": {"spin": "singlet", "reacting_bonds": ["Ge–O 1.78 Å, order 1.07"], "charges_e": ["Ge +0.48"], "dipole_D": 0.04, "symmetry_number": 2}, "H2": {"spin": "singlet", "reacting_bonds": ["H–H 0.76 Å, order 1.00"], "dipole_D": 0.0, "symmetry_number": 2}}, "reaction_enthalpy_at_298_K_kJ_mol": {"ωB97M-V": -34.4, "PW6B95-D3(BJ)": -34.6, "PBE0-D3(BJ)": -28.9, "r²SCAN-D4": -39.9, "CCSD(T)": -35.3, "range": "11.0 kJ/mol, 32% of their mean size", "signs": "agree"}, "of_which_zero_point_kJ_mol": -11.6, "reaction_entropy_at_298_K_J_mol_K": -31.6, "ωB97M-V_reaction_free_energy_at_1_bar_kJ_mol": {"100 °C": -22.7, "200 °C": -20.1, "300 °C": -17.7, "400 °C": -15.7}, "paths": [{"whole_spin": "singlet", "tries": 264, "path": "The lowest found. A lower one may exist.", "stages": [{"saddle_between": "the reactants' complex and the products' complex, by descents in DFT", "imaginary_mode_cm-1": "1299i", "enthalpy_over_the_free_reactants_at_298_K_kJ_mol": {"ωB97M-V": 156.6, "PW6B95-D3(BJ)": 156.8, "PBE0-D3(BJ)": 148.5, "r²SCAN-D4": 139.9, "CCSD(T)": 167.4, "range": "27.5 kJ/mol, 18% of their mean size", "signs": "agree"}, "of_which_zero_point_kJ_mol": -1.3, "entropy_at_298_K_J_mol_K": -149.3, "parting": ["Ge–H 1.90 Å, order 0.50", "H–O 1.15 Å, order 0.52"], "forming": ["Ge–O 2.01 Å, order 0.55", "H–H 1.12 Å, order 0.41"], "other_bonds_between_the_two": ["Ge–H 2.00 Å, order 0.15"], "charge_on_the_first_reactants_atoms_e": -0.04, "structure_Å": "O 0.00 0.00 0.00; H -0.81 0.50 0.16; Ge 0.08 -1.55 0.92; H 0.43 -2.63 2.45; H -1.26 -2.26 0.69; H 1.39 -2.06 0.33; O -0.01 -0.54 2.66; H 0.67 0.14 2.75; H 0.32 -1.61 2.91"}]}], "rates": {"°C": [100, 200, 300, 400], "log10_rate_constant_cm3_per_molecule_and_s": {"ωB97M-V": [-35.5, -31.0, -27.9, -25.7], "PW6B95-D3(BJ)": [-35.6, -31.0, -27.9, -25.7], "PBE0-D3(BJ)": [-34.4, -30.1, -27.2, -25.1], "r²SCAN-D4": [-33.2, -29.1, -26.4, -24.4], "CCSD(T)": [-37.1, -32.2, -28.9, -26.5], "range": [3.9, 3.1, 2.5, 2.1]}, "ωB97M-V_log10_chance_per_collision": [-26.3, -21.8, -18.7, -16.6], "ωB97M-V_limited_at_300_°C_by": "a saddle", "ωB97M-V_tunnelling_factor_at_the_highest_saddle": [3.8, 2.1, 1.6, 1.4]}, "run_times": ["search over shapes, conformers and spins, with the learned potential OrbMol-v2, 4 runs (2 to 7 atoms): 12 to 19 s each on 4 vCPUs (Intel Xeon).", "ωB97X-D3(BJ) relaxations and vibrations, and single points in four functionals, in PySCF, 4 runs (2 to 7 atoms): 8 to 211 s each on 4 vCPUs (AMD EPYC, Intel Xeon).", "search for a reaction's path, with the learned potential OrbMol-v2, 2 runs (9 atoms): 236 to 429 s each on 16 vCPUs (AMD EPYC).", "ωB97X-D3(BJ) saddle search and vibrations, and single points in four functionals, in PySCF (9 atoms): 574 s on 4 vCPUs (Intel Xeon).", "CCSD(T) in a triple-zeta basis, and MP2 in that and a quadruple-zeta one, in PySCF, 2 runs (7 to 9 atoms): 59 to 266 s each on 8 vCPUs (AMD EPYC).", "CCSD(T) in a triple-zeta basis, and MP2 in that and a quadruple-zeta one, in PySCF, 3 runs (2 to 6 atoms): 4 to 49 s each on 4 vCPUs (AMD EPYC, Intel Xeon)."]}